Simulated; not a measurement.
{"formula": "Fr2CuH3", "space_group": "C2/c", "property": "relaxed structure and formation energy", "method": {"name": "r²SCAN", "program": "dft", "known_error": "On compounds other than oxides and halides in our tests, it missed measured formation enthalpies by 0.06 eV per atom and volumes by 1.6% on average."}, "notes": ["The values with spin–orbit coupling rest on a further run, with no atom moved. All the others leave it out.", "The hull is built from a list of measured and predicted phases of these elements, in the same method. Most of those were relaxed by a learned potential and then loosely by DFT, which in a few left the potential's cell as it was.", "The formation energy leaves out zero-point energy, which matters with so much hydrogen.", "A label such as H1 counts that element's sites, in the structure's order.", "The formation energy is relative to bcc Fr (a calculated form, as the solid has never been made), fcc Cu and H₂ molecules.", "Our list of phases has no other structure of this formula, so none was compared.", "Nearly all the compounds of Fr from which the hull is built are copies of like elements' compounds, so a missing competing phase is likelier than usual.", "Francium has no stable isotope, so this crystal is radioactive.", "The gap in r²SCAN is typically 20 to 30% too narrow, by our tests."], "structure": {"cell": {"a": 10.769, "b": 7.522, "c": 8.895, "beta": 121.28}, "sites": [["Fr", "8f", 0.1585, 0.1958, 0.1757], ["Cu", "4e", 0, 0.5901, 0.25], ["H", "4e", 0, 0.8052, 0.25], ["H", "8f", 0.1247, 0.4822, 0.4163]], "relaxed_in": "r²SCAN", "before_relaxation": {"source": "a guess, made by putting other elements into another crystal's structure, with its cell estimated from like compounds, by learned potentials and a fit to DFT's volumes", "space_group": "C2/c", "cell": {"a": 10.783, "b": 7.259, "c": 8.565, "beta": 119.68}, "sites": [["Fr", "8f", 0.1572, 0.1851, 0.1838], ["Cu", "4e", 0, 0.6037, 0.25], ["H", "4e", 0, 0.8295, 0.25], ["H", "8f", 0.1253, 0.4883, 0.4173]]}}, "values": {"formation_energy_eV_per_atom": -0.137, "energy_above_hull_meV_per_atom": 0, "band_gap_eV": 1.45, "gap_is_direct": false, "least_direct_gap_eV": 1.68, "density_g_per_cm3": 5.53, "volume_Å3_per_atom": 25.66, "magnetic_order": "none", "formation_energy_with_spin_orbit_eV_per_atom": -0.141, "band_gap_with_spin_orbit_eV": 1.42, "least_direct_gap_with_spin_orbit_eV": 1.65, "dimensions_of_bonding": 3, "is_polar": false, "nearest_neighbours_Å": {"Cu–H": 1.61, "Fr–H": 3.19}, "neighbours": {"Fr": "8 H at 3.19 to 3.63 Å and 3 Cu (1 at 3.47, 1 at 3.62 and 1 at 3.65 Å)", "Cu": "3 H (2 at 1.61 and 1 at 1.62 Å) [CuH₃ trigonal plane]", "H1": "1 Cu at 1.62 Å and 6 Fr (2 at 3.25, 2 at 3.48 and 2 at 3.63 Å)", "H2": "1 Cu at 1.61 Å and 5 Fr at 3.19 to 3.47 Å"}, "lowest_mixture_of_other_formulas": [{"formula": "FrH", "space_group": "Fm-3m", "share_of_atoms": 0.667, "formation_energy_eV_per_atom": -0.188, "structure_is_by_analogy": true}, {"formula": "Cu", "share_of_atoms": 0.167}, {"formula": "H2", "share_of_atoms": 0.167}], "energy_above_that_mixture_meV_per_atom": -12}, "notes_on_the_results": {"notes": ["DFT reaches this structure both by itself and after a learned potential has taken the relaxation's first steps. No distortion of lower symmetry was looked for, except any that an order of spins or orbitals brings, so the crystal may be unstable against one.", "The relaxed crystal is itself among the listed phases, one built by analogy with a form of Cs₂CuH₃.", "No moments survive from a start with parallel spins.", "The band gap is indirect, from Γ to the zone-boundary point k = (1, 0, 0). The least direct gap lies at the zone-boundary point k = (1, 0, 0). Here k is in the reciprocal axes of the conventional cell."]}, "run_times": {"relaxation_and_ground_state": ["The learned potential PET-MAD, first guess at the structure, which DFT may not use (12 atoms): 24 s on 4 vCPUs (AMD EPYC).", "r²SCAN single point, 4 runs (12 atoms): from 15 s (18 k-points) to 52 s (45 k-points, spin-polarised) on 4 vCPUs (Intel Xeon), summing to 2.6 min.", "r²SCAN relaxation, 2 runs (12 atoms): 53 s (3×3×3 k-mesh, 5 steps) and 2.2 min (30 k-points, 11 steps) on 4 vCPUs (Intel Xeon).", "r²SCAN relaxation (12 atoms, 36 k-points, 2 steps): 6 s on 16 vCPUs (AMD EPYC).", "r²SCAN single point with band energies (12 atoms, 36 k-points, bands at 91 k-points): 19 s on 16 vCPUs (Intel Xeon).", "r²SCAN single point with band energies, 2 runs (12 atoms, 36 k-points): 27 s (bands at 17 k-points) and 33 s (bands at 38 k-points) on 4 vCPUs (Intel Xeon).", "r²SCAN+SOC single point with band energies (12 atoms, 18 k-points, bands at 12 k-points): 20 s on 16 vCPUs (AMD EPYC).", "Together these used 41 vCPU-minutes."]}}